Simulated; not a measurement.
{"formula": "YRh3Ge2", "space_group": "Imma", "property": "Bader charges", "method": {"name": "r²SCAN, with Bader's analysis of the density", "program": "our DFT code", "known_error": "In our tests on over 100 crystals, our DFT code's and VASP's mean charges of an element differed by 0.01 e in the median, and by about 0.3 e at most, in perchlorates, where our DFT code's match a calculation with all the electrons."}, "notes": ["A Bader charge is not an oxidation state: in a salt it's usually smaller, and in an alloy it also counts how the atoms share the space.", "Our own script averages the atoms' charges, and gives any maximum of the density on a bond between two like atoms of a non-metal or metalloid to those atoms.", "Electrons between the atoms, as in an electride, count as an atom's unless the density has a maximum there."], "structure": {"cell": {"a": 7.392, "b": 9.67, "c": 5.605}, "sites": [["Y", "4e", 0, 0.25, 0.7025], ["Rh", "4c", 0.25, 0.25, 0.25], ["Rh", "8f", 0.2826, 0, 0], ["Ge", "8h", 0, 0.0807, 0.2004]], "relaxed_in": "r²SCAN", "starting_structure": "a guess, made by putting other elements into another crystal's structure, and relaxing or resizing it with learned potentials"}, "values": {"mean_charges_e": {"Y": 1.82, "Rh": -0.71, "Ge": 0.15}, "mean_basin_volumes_Å3": {"Y": 15.8, "Rh": 18.7, "Ge": 14.1}}, "ground_state": {"method": "r²SCAN", "program": "our DFT code", "energy_above_hull_meV_per_atom": 0, "magnetic_order": "none"}, "run_times": {"this_property": ["Our DFT code, r²SCAN single point with Bader charges (12 atoms, 576 k-points): 31 s on 16 vCPUs (Intel Xeon)."]}}